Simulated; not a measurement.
{"material": "Cmcm NbB(001) on P6₃/mmc MoSe₂(0001)", "family": "metals on semiconductors and insulators", "design": {"substrate": "MoSe2", "film": "NbB", "fit": 1}, "method": "One abrupt interface between two stoichiometric slabs in vacuum, at 0 K, with the film strained to the substrate. Indices are on the axes of each space group's standard setting. Each crystal was relaxed beforehand in r²SCAN+rVV10 in VASP. The learned potential PET-MAD ranked its faces and endings, and with D3 chose the arrangement, and but for magnetic metals and some other magnets set the film's thinning and inner displacements and each slab's far face, which DFT holds as they are. r²SCAN+rVV10 in our DFT code (PAW, 480 eV, dipole correction) relaxed up to 6 Å on each side of the interface, and the same atoms of each slab alone, for up to three pairs of endings. The values are those of the pair with the highest work of separation less the cost of its two cuts, which is the potential's less what the bare slabs gain in DFT. Band edges are those of the unstrained bulk crystals in HSE06, plus any spin–orbit shift from r²SCAN in VASP, lined up by the atoms' potentials in each slab's middle, and followed to the interface along any field there.", "check_against_measurements": {"summary": "The barriers were compared with published measurements on 249 pairs, whatever face was measured and with a pair's two barriers related by its measured gap, and were 0.45 eV off for electrons and 0.53 for holes (root mean square), with the largest misses on wide gaps. Their differences between two substrates under one metal beat predicting none, though for electrons only narrowly without the gaps of over 5 eV, but those between two metals on one substrate didn't: they were 0.44 eV off against 0.38, though 70% of those measured at 0.2 eV or more had the right sign. The works were compared with those of 62 pairs, mostly from liquid drops on ceramics or glass and then raised by 28% (the median by which the solid metals' calculated surface energies exceed their liquids' measured surface tensions), and were 0.76 J/m² too high on average, most of all on nitrides, SiC and diamond, and their differences were worse than predicting none (1.04 against 0.54 J/m²). The dipole is unchecked. Where two metals' barriers were calculated to differ by 0.65 eV or more, the measured difference was typically a third of that, so a ranking of metals is the calculation's, and may not hold in real contacts. The 25 electron barriers that were calculated at 0.6 eV or less, with 1.5 eV or more for holes, were 0.5 eV too low on average. About a fifth of the library was added after this comparison: most of its magnets, ordered alloys and semimetals, every crystal of over 24 atoms, and those with Pr, Nd or a noble gas. Eleven electron barriers with those metals, seven of them Cr's, were then 0.77 eV off, or 0.43 without Cr on BN, which was 2.2 eV too low. Three more were stopped unfinished.", "properties": {"electron barrier": {"bar": "missed, with an error in a change of substrate of 0.63 eV, against a bar of 0.40 and 1.31 for predicting no change", "least_change_taken_as_resolved": "0.65 eV"}, "hole barrier": {"bar": "missed, with an error in a change of substrate of 0.80 eV, against a bar of 0.40 and 1.71 for predicting no change", "least_change_taken_as_resolved": "0.8 eV"}}, "failed": {"a barrier's change between two metals on one substrate": "an error of 0.44 eV, against a bar of 0.40 and 0.38 for predicting no change", "work of separation": "an error in a change of 1.04 J/m², against a bar of 0.45 and 0.54 for predicting no change"}}, "known_limit": "Against measurements of liquid metals on crystals with a gap, this method's works of separation did worse than predicting no change. They are those of ideal, clean faces, and can be many times the measured ones, above all on diamond, SiC and nitrides.", "warnings": ["Nothing tests how far the two crystals would react in time, or whether this interface could be grown. Other faces, endings or oxygen contents can give very different values."], "substrate": {"formula": "MoSe2", "space_group": "P6_3/mmc", "lattice_lengths_A": [3.31, 3.31, 13.126], "face": "(0001)", "cells_in_the_ending": 1, "outer_planes_before_relaxing": "Se, Mo at 1.7 Å", "on_the_relaxed_bare_face": "each element's outermost atom lies at a depth of 0.0 Å for Se and 1.7 Å for Mo", "hse06_gap_eV": 1.4, "r2scan_rvv10_gap_without_spin_orbit_coupling_eV": 1.0, "spin_orbit_coupling_included": true, "bare_ionisation_energy_eV": 5.4, "bare_electron_affinity_eV": 4.0}, "film": {"formula": "NbB", "space_group": "Cmcm", "lattice_lengths_A": [3.292, 8.725, 3.164], "face": "(001)", "cells_in_the_ending": 1, "outer_planes_before_relaxing": "NbB, NbB at 1.6 Å", "on_the_relaxed_bare_face": "each element's outermost atom lies at a depth of 0.0 Å for Nb and 0.1 Å for B", "note": "The lattice lengths are the unstrained crystal's, and the bare levels the strained film's.", "bare_work_function_eV": 3.42}, "fit": "4 cells of NbB(001) on 6 of MoSe₂(0001), with [100] along [11-20], in 56.9 Å² and 136 atoms; the film is strained by +0.5% and −1.4% in the plane and +0.2% along its normal", "values": {"electron_barrier_eV": 0.39, "hole_barrier_eV": 1.01, "work_of_separation_J_per_m2": 1.04, "shortest_distance_across_A": 2.65, "interface_dipole_eV": -0.97}, "standard_errors": {}, "definitions": {"electron_barrier_eV": "The substrate's conduction edge less the Fermi level.", "hole_barrier_eV": "The Fermi level less the substrate's valence edge.", "work_of_separation_J_per_m2": "The energy to part the interface into two relaxed slabs, with the film still strained.", "shortest_distance_across_A": "The shortest distance between an atom of the substrate and one of the film.", "interface_dipole_eV": "How far joining raises the film's levels against the substrate's, from where a common vacuum level puts them."}, "search": ["the learned potential PET-MAD, with D3's dispersion, relaxed 32 placings, and has a work of separation of 1.29 J/m² for this one", "MoSe₂ ends, before relaxing and in one cell of its face, in Se, Mo at 1.7 Å", "NbB ends, before relaxing and in one cell of its face, in NbB, NbB at 1.6 Å"], "other_endings": [], "bonding": "shortest distance across 2.65 Å (Nb–Se, the film's atom first); contacts within 1.17 times their covalent radii and 0.7 Å of both atoms' shortest: Nb–Se 12.3 per nm² at 2.65–3.05 Å", "structure": {"cell_A": [[3.31, 0.0, 0.0], [0.0, 17.199, 0.0], [0.0, 0.0, 50.4]], "symbols": "Se Mo Se Se Mo Se Se Mo Se Se Mo Se Se Mo Se Se Mo Se Se Mo Se Se Mo Se Se Mo Se Se Mo Se Se Mo Se Se Mo Se Se Mo Se Se Mo Se Se Mo Se Se Mo Se Se Mo Se Se Mo Se Se Mo Se Se Mo Se Se Mo Se Se Mo Se Se Mo Se Se Mo Se Nb B Nb B Nb B Nb B Nb B Nb B Nb B Nb B Nb B Nb B Nb B Nb B Nb B Nb B Nb B Nb B Nb B Nb B Nb B Nb B Nb B Nb B Nb B Nb B Nb B Nb B Nb B Nb B Nb B Nb B Nb B Nb B", "substrate_atoms": 72, "positions_from_the_learned_potential_A": [[1.66, 0.96, 6.95], [0.0, 1.91, 8.6], [1.66, 0.95, 10.25], [3.31, 1.91, 13.53], [1.66, 0.96, 15.19], [3.31, 1.91, 16.85], [1.66, 0.96, 20.1], [3.31, 1.91, 21.76], [1.66, 0.96, 23.42], [0.0, 1.9, 26.5], [1.66, 0.93, 28.15], [0.0, 1.82, 29.83], [0.0, 3.82, 6.95], [1.66, 4.78, 8.6], [0.0, 3.82, 10.25], [1.66, 4.78, 13.53], [3.31, 3.82, 15.19], [1.66, 4.78, 16.85], [3.31, 3.82, 20.1], [1.66, 4.78, 21.76], [3.31, 3.82, 23.42], [1.66, 4.79, 26.57], [0.0, 3.78, 28.2], [1.66, 4.75, 29.83], [1.66, 6.69, 6.95], [0.0, 7.64, 8.6], [1.66, 6.69, 10.25], [0.0, 7.64, 13.53], [1.66, 6.69, 15.19], [0.0, 7.64, 16.85], [1.66, 6.69, 20.1], [0.0, 7.64, 21.76], [1.66, 6.69, 23.42], [0.0, 7.7, 26.6], [1.66, 6.71, 28.23], [0.0, 7.57, 29.91], [0.0, 9.55, 6.95], [1.66, 10.51, 8.6], [0.0, 9.55, 10.25], [1.66, 10.51, 13.53], [3.31, 9.56, 15.19], [1.66, 10.51, 16.85], [3.31, 9.56, 20.1], [1.66, 10.51, 21.76], [3.31, 9.56, 23.42], [1.65, 10.52, 26.75], [3.31, 9.52, 28.37], [1.66, 10.44, 30.13], [1.66, 12.42, 6.95], [0.0, 13.38, 8.6], [1.66, 12.42, 10.25], [0.0, 13.38, 13.53], [1.66, 12.42, 15.19], [0.0, 13.38, 16.85], [1.66, 12.42, 20.1], [0.0, 13.38, 21.76], [1.66, 12.42, 23.42], [3.31, 13.26, 26.75], [1.65, 12.39, 28.45], [0.0, 13.55, 30.09], [0.0, 15.29, 6.95], [1.66, 16.24, 8.6], [0.0, 15.29, 10.25], [1.66, 16.24, 13.53], [3.31, 15.29, 15.19], [1.66, 16.24, 16.85], [3.31, 15.29, 20.1], [1.66, 16.24, 21.76], [3.31, 15.29, 23.42], [1.65, 16.19, 26.52], [3.31, 15.3, 28.22], [1.65, 16.28, 29.82], [1.66, 2.55, 43.45], [1.66, 17.05, 43.37], [0.0, 0.69, 41.93], [0.0, 3.19, 41.87], [1.66, 2.48, 40.32], [1.66, 17.14, 40.3], [0.0, 0.68, 38.72], [0.0, 3.22, 38.72], [1.66, 2.47, 37.14], [1.66, 17.13, 37.14], [0.0, 0.67, 35.54], [0.0, 3.22, 35.58], [1.66, 2.47, 33.91], [1.66, 17.16, 33.99], [0.01, 0.67, 32.37], [0.0, 3.32, 32.56], [1.66, 11.15, 43.45], [1.66, 8.45, 43.37], [0.0, 9.29, 41.93], [0.0, 11.79, 41.87], [1.66, 11.08, 40.32], [1.66, 8.54, 40.3], [0.0, 9.28, 38.72], [0.0, 11.82, 38.72], [1.66, 11.08, 37.14], [1.66, 8.54, 37.14], [0.0, 9.28, 35.54], [0.0, 11.82, 35.58], [1.66, 11.05, 33.96], [1.66, 8.59, 33.96], [0.0, 9.22, 32.21], [0.0, 11.8, 32.59], [0.0, 6.85, 43.45], [0.0, 4.15, 43.37], [1.66, 4.99, 41.93], [1.66, 7.49, 41.87], [0.0, 6.78, 40.32], [0.0, 4.24, 40.3], [1.66, 4.98, 38.72], [1.66, 7.52, 38.72], [0.0, 6.78, 37.14], [0.0, 4.23, 37.15], [1.66, 4.99, 35.57], [1.66, 7.53, 35.57], [0.0, 6.79, 33.92], [0.0, 4.28, 34.03], [1.66, 4.92, 32.41], [1.66, 7.59, 32.54], [0.0, 15.45, 43.45], [0.0, 12.75, 43.37], [1.66, 13.59, 41.93], [1.66, 16.09, 41.87], [0.0, 15.38, 40.32], [0.0, 12.84, 40.3], [1.66, 13.58, 38.72], [1.66, 16.12, 38.72], [0.0, 15.37, 37.13], [0.0, 12.84, 37.14], [1.66, 13.57, 35.53], [1.66, 16.11, 35.54], [0.0, 15.35, 33.87], [0.0, 12.84, 33.99], [1.66, 13.43, 32.28], [1.66, 16.2, 32.54]], "relaxed_positions_A": [[1.66, 0.96, 6.95], [0.0, 1.91, 8.6], [1.66, 0.95, 10.25], [3.31, 1.91, 13.53], [1.66, 0.96, 15.19], [3.31, 1.91, 16.85], [1.66, 0.96, 20.1], [3.31, 1.91, 21.76], [1.66, 0.96, 23.42], [0.0, 1.88, 26.52], [1.66, 0.89, 28.15], [0.0, 1.8, 29.85], [0.0, 3.82, 6.95], [1.66, 4.78, 8.6], [0.0, 3.82, 10.25], [1.66, 4.78, 13.53], [3.31, 3.82, 15.19], [1.66, 4.78, 16.85], [3.31, 3.82, 20.1], [1.66, 4.78, 21.76], [3.31, 3.82, 23.42], [1.66, 4.77, 26.6], [0.0, 3.76, 28.23], [1.66, 4.72, 29.88], [1.66, 6.69, 6.95], [0.0, 7.64, 8.6], [1.66, 6.69, 10.25], [0.0, 7.64, 13.53], [1.66, 6.69, 15.19], [0.0, 7.64, 16.85], [1.66, 6.69, 20.1], [0.0, 7.64, 21.76], [1.66, 6.69, 23.42], [0.0, 7.66, 26.63], [1.66, 6.68, 28.27], [0.0, 7.59, 29.96], [0.0, 9.55, 6.95], [1.66, 10.51, 8.6], [0.0, 9.55, 10.25], [1.66, 10.51, 13.53], [3.31, 9.56, 15.19], [1.66, 10.51, 16.85], [3.31, 9.56, 20.1], [1.66, 10.51, 21.76], [3.31, 9.56, 23.42], [1.66, 10.5, 26.72], [3.31, 9.51, 28.34], [1.65, 10.42, 30.1], [1.66, 12.42, 6.95], [0.0, 13.38, 8.6], [1.66, 12.42, 10.25], [0.0, 13.38, 13.53], [1.66, 12.42, 15.19], [0.0, 13.38, 16.85], [1.66, 12.42, 20.1], [0.0, 13.38, 21.76], [1.66, 12.42, 23.42], [3.31, 13.25, 26.72], [1.66, 12.37, 28.42], [0.0, 13.5, 30.08], [0.0, 15.29, 6.95], [1.66, 16.24, 8.6], [0.0, 15.29, 10.25], [1.66, 16.24, 13.53], [3.31, 15.29, 15.19], [1.66, 16.24, 16.85], [3.31, 15.29, 20.1], [1.66, 16.24, 21.76], [3.31, 15.29, 23.42], [1.66, 16.16, 26.52], [3.31, 15.27, 28.21], [1.66, 16.24, 29.84], [1.66, 2.58, 43.52], [1.66, 17.08, 43.44], [0.0, 0.72, 42.0], [0.0, 3.23, 41.94], [1.66, 2.51, 40.39], [1.66, 17.17, 40.37], [0.0, 0.71, 38.79], [0.0, 3.25, 38.79], [1.66, 2.5, 37.21], [1.66, 17.16, 37.22], [0.0, 0.69, 35.62], [0.0, 3.25, 35.66], [1.66, 2.5, 34.04], [1.66, 17.21, 34.07], [0.0, 0.72, 32.48], [0.0, 3.32, 32.65], [1.66, 11.18, 43.52], [1.66, 8.48, 43.44], [0.0, 9.32, 42.0], [0.0, 11.82, 41.94], [1.66, 11.11, 40.39], [1.66, 8.57, 40.37], [0.0, 9.31, 38.79], [0.0, 11.85, 38.79], [1.66, 11.11, 37.2], [1.66, 8.57, 37.21], [0.0, 9.29, 35.61], [0.0, 11.85, 35.64], [1.66, 11.08, 34.02], [1.66, 8.61, 34.04], [0.0, 9.22, 32.35], [0.0, 11.81, 32.63], [0.0, 6.88, 43.52], [0.0, 4.18, 43.44], [1.66, 5.02, 42.0], [1.66, 7.52, 41.94], [0.0, 6.81, 40.39], [0.0, 4.27, 40.37], [1.66, 5.01, 38.79], [1.66, 7.55, 38.79], [0.0, 6.81, 37.21], [0.0, 4.26, 37.23], [1.66, 5.01, 35.65], [1.66, 7.55, 35.64], [0.0, 6.8, 34.01], [0.0, 4.32, 34.11], [1.66, 4.92, 32.52], [1.66, 7.57, 32.62], [0.0, 15.48, 43.52], [0.0, 12.78, 43.44], [1.66, 13.62, 42.0], [1.66, 16.12, 41.94], [0.0, 15.41, 40.39], [0.0, 12.87, 40.37], [1.66, 13.61, 38.79], [1.66, 16.15, 38.79], [0.0, 15.41, 37.19], [0.0, 12.87, 37.2], [1.66, 13.59, 35.59], [1.66, 16.14, 35.61], [0.0, 15.39, 33.95], [0.0, 12.88, 34.04], [1.66, 13.46, 32.38], [1.66, 16.27, 32.58]], "largest_force_eV_per_A": 0.029}, "run_times": ["structure search with the learned potential PET-MAD and D3 (136 atoms): 211 s on 16 vCPUs (AMD EPYC).", "r²SCAN+rVV10 potentials and edges of a bulk crystal in our DFT code (6 atoms): 5 s on 16 vCPUs (AMD EPYC).", "HSE06 band edges of a bulk crystal in our DFT code (6 atoms): 9 s on 16 vCPUs (AMD EPYC).", "r²SCAN+rVV10 relaxation of a slab in our DFT code, 3 runs (64 to 136 atoms): 133 to 1,128 s each on 16 vCPUs (Intel Xeon).", "r²SCAN+rVV10 single point of a slab in our DFT code, 3 runs (64 to 136 atoms): 62 to 647 s each on 16 vCPUs (Intel Xeon)."]}